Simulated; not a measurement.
{"formula": "NaCa2AtO6", "space_group": "P2_1/c", "property": "band gap", "method": {"name": "HSE06, without phonons or spin–orbit coupling, but for the values that name the coupling", "program": "dft", "known_error": "In our tests on 150 semiconductors to which it gave 1 to 4 eV, HSE06 missed the measured gap by 0.3 eV on average, and was up to about 1 eV too narrow in ionic ones."}, "notes": ["The change that spin–orbit coupling makes to the gap is from HSE06 made self-consistent with it.", "Coordinates of k are in the reciprocal axes of the conventional cell.", "The remaining notes are on the crystal's structure and ground state.", "Nearly all the compounds of At from which the hull is built are copies of like elements' compounds, so a missing competing phase is likelier than usual.", "Spin–orbit coupling, left out unless a result names it, is strong in At. In our r²SCAN tests it raised four astatides' formation energies by 0.2 eV per At atom, lowered KAtF₄'s by as much, and narrowed the astatides' gaps by up to 0.9 eV."], "values": {"band_gap_eV": 3.14, "gap_type": "indirect", "valence_top_at": "zone-boundary point k = (0.5, 0, 0)", "conduction_bottom_at": "Γ", "least_direct_gap_eV": 3.24, "least_direct_gap_at": "Γ", "band_gap_with_spin_orbit_eV": 3.19, "least_direct_gap_with_spin_orbit_eV": 3.29}, "structure": {"cell": {"a": 5.624, "b": 5.911, "c": 9.749, "beta": 123.35}, "sites": [["Na", "2a", 0, 0, 0], ["Ca", "4e", 0.217, 0.0585, 0.7391], ["At", "2d", 0.5, 0, 0.5], ["O", "4e", 0.1648, 0.1797, 0.4526], ["O", "4e", 0.247, 0.7284, 0.4155], ["O", "4e", 0.4042, 0.0718, 0.2755]], "relaxed_in": "r²SCAN", "starting_structure": "a guess, made by putting other elements into another crystal's structure, with its cell estimated from like compounds, by learned potentials and a fit to DFT's volumes"}, "ground_state": {"method": "r²SCAN", "program": "dft", "energy_above_hull_meV_per_atom": 0, "band_gap_eV": 2.02, "band_gap_with_spin_orbit_eV": 2.06, "magnetic_order": "none"}, "run_times": {"this_property": ["HSE06 single point with band energies, 2 runs (20 atoms): 34 s (18 k-points, bands at 1 k-point) and 73 s (36 k-points, bands at 7 k-points) on 16 vCPUs (Intel Xeon).", "HSE06+SOC single point with band energies (20 atoms, 18 k-points, bands at 1 k-point): 4.2 min on 32 vCPUs (Intel Xeon).", "Together these used 2.7 vCPU-hours."]}}